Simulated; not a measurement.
{"formula": "Sc5GaSb2", "space_group": "I4/mcm", "property": "orbital make-up of the electronic states", "method": {"name": "r²SCAN, with Löwdin's projections of the states", "program": "our DFT code", "known_error": "In our tests on 61 crystals, our DFT code and VASP agreed within 0.05 eV on a centre and 1 point on a share nine times in ten, but another choice of orbitals often changes a share by 10 to 60% of itself, and typically moves a centre by 0.1 eV, or by 0.3 for an early metal's d and 0.7 for a metal's p."}, "notes": ["Our DFT code projects the states on free atoms' orbitals, made orthogonal by Löwdin's method, and our own script averages over energy, so counts and shares are approximate.", "A shell's centre is the mean energy of the middle 80% of its filled states, over all its element's atoms, and its marks are the means around their 10% and 90% points. Its count includes its share of the bonds, so a formally empty shell has one too.", "Energies are from the Fermi level, and states are counted down to −17 eV. A shell may have gaps between its marks, so its centre is a mean and needn't be a level. Weight in a distant band can pull a mark far out, and the centre too.", "Densities of states are of both spins, and are converged to about 5%, except beside narrow peaks and in dips. Those at the Fermi level are averaged over about 0.1 eV, so beside a steep edge they take in its tail.", "The rest of the states lies in shells that aren't named, such as most elements' outer s, or in no orbital, as between the atoms. Most metals' empty p shells aren't projected on, so their neighbours' counts and shares take in part of that weight.", "The d shell of Sc is wide enough to take in part of the neighbours' states, so its weight in the filled states and at the Fermi level can be too high.", "These states are calculated without spin–orbit coupling, which would split Sb 5p.", "The remaining notes are on the crystal's structure and ground state.", "r²SCAN can give a metal moments that are too large, or that the real one lacks, and can choose the wrong order."], "values": {"filled_shells": {"Sc 3d": {"electrons_per_atom": 1.9, "centre_eV": -1.64, "lower_mark_eV": -5.1, "upper_mark_eV": -0.2}, "Ga 4s": {"electrons_per_atom": 1.2, "centre_eV": -6.45, "lower_mark_eV": -8.0, "upper_mark_eV": -3.6}, "Ga 4p": {"electrons_per_atom": 2.7, "centre_eV": -2.11, "lower_mark_eV": -5.6, "upper_mark_eV": -0.9}, "Sb 5s": {"electrons_per_atom": 1.5, "centre_eV": -10.19, "lower_mark_eV": -10.7, "upper_mark_eV": -8.5}, "Sb 5p": {"electrons_per_atom": 4.0, "centre_eV": -3.44, "lower_mark_eV": -4.8, "upper_mark_eV": -2.1}}, "states_at_the_fermi_level_per_eV_per_atom": 0.59, "mean_states_per_eV_per_atom_in_ranges_from_the_fermi_level": {"−1.5 to 0 eV": 0.61, "−0.3 to 0 eV": 0.69, "0 to 0.3 eV": 0.63, "0 to 1.5 eV": 0.89}, "shares_at_the_fermi_level_percent": {"Sc 3d": 83, "Ga 4p": 4, "Sb 5p": 2, "the rest": 11}, "states_at_the_fermi_level_per_eV_per_atom_of_its_element": {"Sc 3d": 0.78, "Ga 4s": 0.011, "Ga 4p": 0.17, "Sb 5s": 0.005, "Sb 5p": 0.058}}, "structure": {"cell": {"a": 11.131, "c": 5.687}, "sites": [["Sc", "4b", 0, 0.5, 0.25], ["Sc", "16k", 0.0767, 0.2118, 0], ["Ga", "4a", 0, 0, 0.25], ["Sb", "8h", 0.1615, 0.6615, 0]], "relaxed_in": "r²SCAN", "starting_structure": "a guess, made by putting other elements into another crystal's structure, and relaxing or resizing it with learned potentials"}, "ground_state": {"method": "r²SCAN", "program": "our DFT code", "energy_above_hull_meV_per_atom": 0, "magnetic_order": "ferromagnetic"}, "notes_on_the_results": {"notes": ["Within 1.5 eV of the Fermi level the density of states, per eV and atom and averaged over about 0.1 eV, is highest (1.19) at +0.70 eV. Within 1.5 eV of the Fermi level it is lowest (0.48) at −0.55 eV."]}, "run_times": {"this_property": ["Our DFT code, r²SCAN single point with density of states (16 atoms, 7×7×7 k-mesh, 13×13×13 k-mesh for the density of states, spin-polarised): 2.4 min on 16 vCPUs (AMD EPYC)."]}}